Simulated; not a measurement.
{"property": "how strain changes a point defect's energies", "host": "monoclinic HfO2", "formula": "HfO2", "defect": "Si on a site of Hf paired with W on a site of Hf", "symbol": "Si_Hf–W_Hf", "method": "Plane-wave PAW DFT, in a supercell of 144 sites with one k-point away from Γ, Gaussian smearing of 0.01 eV and no symmetry, at 0 K and without vibrations, dispersion or spin–orbit coupling. Each charge starts from its own lowest site, structure and spin, which a search of many sites, rebonded shapes and random moves had found in r²SCAN and HSE06, without strain and with an older build. HSE06 relaxed the atoms to 0.005 eV/Å without strain, and to 0.01 at each strain of the series. DD-r²SCAN and r²SCAN each moved the atoms again, without strain. Each method has its own lattice and elastic constants, and its cutoff's middle is 510 eV in HSE06, 570 eV in DD-r²SCAN and 570 eV in r²SCAN. DD-r²SCAN is a dielectric-dependent global hybrid on r²SCAN, whose 22.0% of exact exchange is the inverse of r²SCAN's optical permittivity. Each relaxed cell was searched for lower electronic states, with an open shell's net spin held. A strained one starts from the unstrained structure and magnetic order, so another form may come lower under strain. Dipoles come from the stress less the perfect supercell's, averaged over the defect's own symmetry. Charged formation energies have Kumagai and Oba's correction, with r²SCAN's static permittivity and its slope in the strain. Their dipoles take the band edge's own slope, in place of the program's estimated offset.", "known_error": "Against measurements, and as a share of their mean size, HSE06 missed the volumes of 12 dopants in Si, Ge, GaAs and diamond by 20% on average, the pressure shifts of 16 levels in Si, Ge, GaAs and InP by 19%, and the traceless dipoles of 6 defects in Si and diamond by 26%, with every clear sign right. Most of those levels' shifts are largely the band's own. No other host was checked, and so no oxide or nitride.", "definitions": "Strain and stress are positive in tension. The conventional cell's a lies along x and its b in the plane of x and y, and tensors are listed as xx, yy, zz, yz, xz and xy. The elastic dipole is minus the formation energy's slope in the strain, with the atoms' chemical potentials fixed. The relaxation volume is that energy's slope in the pressure, where 1 Å³ is 6.24 meV/GPa. It's the crystal's change of volume at a fixed number of sites. An atom's listed neighbours are only its nearest, and may leave out bonds that are over about a tenth longer. A charged defect's values depend on where its electrons go, and have the Fermi level tied to the valence band's top unless they name the conduction band. Where a strain splits either edge, dipoles and slopes take its mean, while the series takes the highest valence state and the lowest conduction one. Under biaxial strain the crystal is a film on the named plane with a free face, and under uniaxial stress a bar along the named direction with free sides, both by linear elasticity. The values hold only for the printed form and its copies under the host's symmetry. Any form on an unlike site or along an unlike bond wasn't strained, though it can lie close in energy and have slopes of the other sign.", "notes": ["By the search it can also take the charge -4, -3, -2, -1 and +3, at which it wasn't strained.", "All the methods share a supercell and k-point that needn't have the host's symmetry. Where an unpaired electron has nearly equal orbitals to choose from, that can pick one or turn the dipole.", "At a biaxial strain of -2% in HSE06, the charge 0 may have changed its form, as an atom moved 0.60 Å and its energy is 176 meV lower than the stresses account for."], "host_crystal": {"space_group": "P2_1/c", "a_b_c_Å": {"HSE06": [5.127, 5.174, 5.302], "DD-r²SCAN": [5.102, 5.164, 5.274], "r²SCAN": [5.113, 5.182, 5.295]}, "β_in_HSE06_degrees": 99.6, "volume_per_atom_Å3": {"HSE06": 11.56, "DD-r²SCAN": 11.42, "r²SCAN": 11.53}, "bulk_modulus_GPa": {"HSE06": 209, "DD-r²SCAN": 202, "r²SCAN": 195}, "elastic_constants_in_HSE06_GPa": {"C11": 358, "C12": 180, "C13": 107, "C15": 45, "C22": 421, "C23": 174, "C25": -9, "C33": 305, "C35": 2, "C44": 97, "C46": -11, "C55": 101, "C66": 141}, "band_gap_eV": {"HSE06": 5.72, "DD-r²SCAN": 6.59, "r²SCAN": 4.59}, "gap_under_pressure_meV_per_GPa": {"HSE06": 0.4, "DD-r²SCAN": 7.8, "r²SCAN": 5.4}, "dipole_to_add_per_unit_charge_for_the_conduction_band_in_HSE06_eV": [0.9, 1.7, -2.1, 0.0, -2.7, 0.0]}, "states": [{"charge": 2, "net_spin_μB": 0, "structure_in_HSE06": {"point_group_within_0.1_Å": "1", "in_words": "One Si has 4 O at 1.63 to 1.71 Å, and lies 0.52 Å from a site of Hf, which in the perfect crystal has 7 neighbours at a mean 2.15 Å. One W has 7 O at 1.84 to 2.21 Å, and lies on a site of Hf, which in the perfect crystal has 7 neighbours at a mean 2.15 Å. The host's other largest moves are O by 0.64 Å, O by 0.45 Å, O by 0.44 Å and O by 0.39 Å.", "nearest_atoms_Å": ["Si 1.37 -1.33 0.18", "W -1.38 1.33 -0.19", "O 2.62 -2.34 0.50", "O 1.97 0.03 -0.55", "O 0.34 -2.20 -0.82", "O 1.38 -0.72 1.78", "O -1.01 0.10 1.13", "O -2.49 2.72 0.49", "O -3.00 0.33 -0.46", "O -0.54 0.13 -1.51", "O 0.09 2.44 -1.06", "O -2.18 2.09 -1.98", "O -0.25 2.38 1.40"]}, "Bader_charges_and_volumes_in_HSE06": "Si +3.28 e and 3.2 Å³; W +3.24 e and 8.6 Å³; the perfect host's Hf +2.77 e and 9.8 Å³; the perfect host's O -1.39 e and 12.5 Å³", "elastic_dipole_eV": {"HSE06": [-13.7, -11.4, -4.6, -5.6, -0.9, -7.7], "DD-r²SCAN": [-14.9, -12.4, -6.3, -6.0, -0.9, -7.9], "r²SCAN": [-13.1, -11.0, -5.0, -5.6, -0.9, -7.6]}, "relaxation_volume_Å3": {"HSE06": -6.9, "DD-r²SCAN": -7.9, "r²SCAN": -7.0}, "relaxation_volume_with_the_Fermi_level_at_the_conduction_band_Å3": {"HSE06": -6.8, "DD-r²SCAN": -5.4, "r²SCAN": -5.3}, "slopes_of_the_formation_energy": {"meV_per_%_of_biaxial_strain": {"(0 0 1)": {"HSE06": 206, "DD-r²SCAN": 210, "r²SCAN": 191}}, "meV_per_%_of_strain_under_uniaxial_stress": {"[1 0 0]": {"HSE06": 83, "DD-r²SCAN": 89, "r²SCAN": 79}}}}, {"charge": 1, "net_spin_μB": 1, "structure_in_HSE06": {"point_group_within_0.04_Å": "1", "in_words": "One Si has 4 O at 1.64 to 1.71 Å, and lies 0.53 Å from a site of Hf, which in the perfect crystal has 7 neighbours at a mean 2.15 Å. One W has 7 O at 1.91 to 2.22 Å, and lies on a site of Hf, which in the perfect crystal has 7 neighbours at a mean 2.15 Å. The host's other largest moves are O by 0.63 Å, O by 0.44 Å, O by 0.41 Å and O by 0.40 Å. The largest moments, in μB, are 0.76 on W.", "nearest_atoms_Å": ["Si 1.37 -1.32 0.18", "W -1.37 1.32 -0.18", "O 2.61 -2.33 0.50", "O 1.97 0.03 -0.55", "O 0.33 -2.21 -0.81", "O 1.37 -0.72 1.78", "O -1.06 0.10 1.24", "O -2.53 2.77 0.55", "O -0.51 0.11 -1.53", "O -3.06 0.28 -0.47", "O -2.18 2.08 -1.96", "O 0.14 2.47 -1.13", "O -0.24 2.39 1.40"]}, "Bader_charges_and_volumes_in_HSE06": "Si +3.28 e and 3.2 Å³; W +2.90 e and 9.8 Å³", "elastic_dipole_eV": {"HSE06": [-9.6, -12.8, -5.0, -5.4, -3.3, -8.0], "DD-r²SCAN": [-9.9, -13.6, -4.9, -5.7, -3.5, -8.2], "r²SCAN": [-8.7, -12.3, -4.0, -5.4, -3.4, -7.8]}, "relaxation_volume_Å3": {"HSE06": -5.6, "DD-r²SCAN": -5.2, "r²SCAN": -4.7}, "relaxation_volume_with_the_Fermi_level_at_the_conduction_band_Å3": {"HSE06": -5.5, "DD-r²SCAN": -4.0, "r²SCAN": -3.8}, "slopes_of_the_formation_energy": {"meV_per_%_of_biaxial_strain": {"(0 0 1)": {"HSE06": 166, "DD-r²SCAN": 178, "r²SCAN": 161}}, "meV_per_%_of_strain_under_uniaxial_stress": {"[1 0 0]": {"HSE06": 25, "DD-r²SCAN": 23, "r²SCAN": 18}}}}, {"charge": 0, "net_spin_μB": 2, "structure_in_HSE06": {"point_group_within_0.04_Å": "1", "in_words": "One Si has 4 O at 1.64 to 1.72 Å, and lies 0.53 Å from a site of Hf, which in the perfect crystal has 7 neighbours at a mean 2.15 Å. One W has 7 O at 2.03 to 2.36 Å, and lies on a site of Hf, which in the perfect crystal has 7 neighbours at a mean 2.15 Å. The host's other largest moves are O by 0.64 Å, O by 0.38 Å and O by 0.37 Å. The largest moments, in μB, are 1.54 on W.", "nearest_atoms_Å": ["Si 1.34 1.23 0.17", "W -1.34 -1.23 -0.17", "O 2.61 0.22 0.45", "O 1.93 2.59 -0.57", "O 0.32 0.31 -0.82", "O 1.42 1.81 1.78", "O -2.60 0.23 0.49", "O -2.01 -0.58 -1.97", "O -3.03 -2.35 -0.48", "O -0.45 -0.40 1.49", "O -0.79 -2.81 1.16", "O -0.30 -2.74 -1.41", "O -0.48 2.61 -1.64"]}, "Bader_charges_and_volumes_in_HSE06": "Si +3.27 e and 3.2 Å³; W +2.50 e and 11.5 Å³", "elastic_dipole_eV": {"HSE06": [-5.2, -10.2, -4.5, -5.4, -3.6, -8.9], "DD-r²SCAN": [-4.7, -10.9, -3.3, -5.9, -3.9, -9.3], "r²SCAN": [-4.5, -9.9, -3.2, -5.5, -3.5, -8.8]}, "relaxation_volume_Å3": {"HSE06": -3.7, "DD-r²SCAN": -2.7, "r²SCAN": -2.8}, "slopes_of_the_formation_energy": {"meV_per_%_of_biaxial_strain": {"(0 0 1)": {"HSE06": 100, "DD-r²SCAN": 113, "r²SCAN": 102}}, "meV_per_%_of_strain_under_uniaxial_stress": {"[1 0 0]": {"HSE06": -10, "DD-r²SCAN": -19, "r²SCAN": -15}}}}], "levels": [{"transition": "(+2/+1)", "above_the_valence_band_eV": {"HSE06": 3.16, "DD-r²SCAN": 3.52, "r²SCAN": 2.56}, "growth_of_its_distance_from_the_valence_band_meV_per_GPa": {"HSE06": 8, "DD-r²SCAN": 17, "r²SCAN": 14}, "growth_of_its_distance_from_the_conduction_band_meV_per_GPa": {"HSE06": -8, "DD-r²SCAN": -9, "r²SCAN": -9}}, {"transition": "(+1/0)", "notes": ["These charges' lowest forms are different centres, on unlike sites, along unlike axes or with their parts exchanged. So this level and its shifts hold only if the defect can move from one to the other."], "above_the_valence_band_eV": {"HSE06": 3.86, "DD-r²SCAN": 4.21, "r²SCAN": 3.17}, "growth_of_its_distance_from_the_valence_band_meV_per_GPa": {"HSE06": 12, "DD-r²SCAN": 16, "r²SCAN": 12}, "growth_of_its_distance_from_the_conduction_band_meV_per_GPa": {"HSE06": -11, "DD-r²SCAN": -8, "r²SCAN": -7}}], "agreement_of_the_methods": "Each of the defect's volumes and slopes has 3 methods. Of the 15 that aren't close to zero, they agree on every sign, and their range is a median 22% of the largest size. They agree on the order of the charges' volumes.", "series_in_HSE06": {"hydrostatic_pressure": {"volume_change_%": [-1.5, 0.0, 1.5], "pressure_GPa": [3.05, 0.0, -3.16], "band_gap_eV": [5.732, 5.718, 5.723], "charge_+2": {"change_in_formation_energy_meV": [-142, 0, 103], "the_same_at_the_conduction_band_meV": [-115, 0, 113], "mean_distance_from_Si_to_its_4_nearest_O_Å": [1.671, 1.671, 1.672], "mean_distance_from_W_to_its_5_nearest_O_Å": [1.932, 1.935, 1.937]}, "charge_+1": {"change_in_formation_energy_meV": [-109, 0, 95], "the_same_at_the_conduction_band_meV": [-95, 0, 100], "mean_distance_from_Si_to_its_4_nearest_O_Å": [1.671, 1.671, 1.672], "mean_distance_from_W_to_its_6_nearest_O_Å": [2.014, 2.019, 2.025]}, "charge_0": {"change_in_formation_energy_meV": [-72, 0, 68], "mean_distance_from_Si_to_its_4_nearest_O_Å": [1.679, 1.676, 1.676], "mean_distance_from_W_to_its_6_nearest_O_Å": [2.078, 2.086, 2.096]}, "(+2/+1)_above_the_valence_band_eV": [3.195, 3.162, 3.153], "(+1/0)_between_different_centres_above_the_valence_band_eV": [3.894, 3.857, 3.83]}, "biaxial_strain_on_(0 0 1)": {"strain_%": [-2.0, -1.0, 0.0, 1.0, 2.0], "stress_GPa": [-8.91, -4.41, 0.0, 4.24, 8.28], "volume_change_per_unit_strain": 1.08, "band_gap_eV": [5.882, 5.782, 5.718, 5.67, 5.63], "rise_of_the_valence_top_beyond_its_mean_slope_meV": [-37, -8, 0, -7, -28], "charge_+2": {"change_in_formation_energy_meV": [-609, -251, 0, 152, 200], "the_same_at_the_conduction_band_meV": [-281, -123, 0, 55, 23], "mean_distance_from_Si_to_its_4_nearest_O_Å": [1.676, 1.672, 1.671, 1.669, 1.667], "mean_distance_from_W_to_its_5_nearest_O_Å": [1.92, 1.927, 1.935, 1.942, 1.948]}, "charge_+1": {"change_in_formation_energy_meV": [-472, -200, 0, 126, 174], "the_same_at_the_conduction_band_meV": [-308, -136, 0, 78, 85], "mean_distance_from_Si_to_its_4_nearest_O_Å": [1.674, 1.672, 1.671, 1.67, 1.668], "mean_distance_from_W_to_its_6_nearest_O_Å": [2.008, 2.014, 2.019, 2.025, 2.03]}, "charge_0": {"change_in_formation_energy_meV": [-569, -130, 0, 69, 71], "mean_distance_from_Si_to_its_4_nearest_O_Å": [1.791, 1.681, 1.676, 1.673, 1.669], "mean_distance_from_W_to_its_6_nearest_O_Å": [2.095, 2.085, 2.086, 2.087, 2.087]}, "(+2/+1)_above_the_valence_band_eV": [3.299, 3.213, 3.162, 3.136, 3.136], "(+1/0)_between_different_centres_above_the_valence_band_eV": [3.759, 3.927, 3.857, 3.8, 3.754]}, "uniaxial_stress_along_[1 0 0]": {"strain_%": [-1.0, 0.0, 1.0], "stress_GPa": [-2.48, 0.0, 2.59], "volume_change_per_unit_strain": 0.49, "band_gap_eV": [5.737, 5.718, 5.7], "charge_+2": {"change_in_formation_energy_meV": [-83, 0, 72], "the_same_at_the_conduction_band_meV": [-46, 0, 35], "mean_distance_from_Si_to_its_4_nearest_O_Å": [1.672, 1.671, 1.67], "mean_distance_from_W_to_its_5_nearest_O_Å": [1.932, 1.935, 1.938]}, "charge_+1": {"change_in_formation_energy_meV": [-26, 0, 18], "the_same_at_the_conduction_band_meV": [-7, 0, 0], "mean_distance_from_Si_to_its_4_nearest_O_Å": [1.672, 1.671, 1.67], "mean_distance_from_W_to_its_6_nearest_O_Å": [2.017, 2.019, 2.022]}, "charge_0": {"change_in_formation_energy_meV": [5, 0, -16], "mean_distance_from_Si_to_its_4_nearest_O_Å": [1.679, 1.676, 1.674], "mean_distance_from_W_to_its_6_nearest_O_Å": [2.086, 2.086, 2.087]}, "(+2/+1)_above_the_valence_band_eV": [3.219, 3.162, 3.108], "(+1/0)_between_different_centres_above_the_valence_band_eV": [3.888, 3.857, 3.823]}}, "run_times": ["HSE06 relaxation and search for lower states of the perfect supercell, in the DFT code (144 atoms): 42 s on one H200.", "HSE06 relaxation and search for lower states, in the DFT code, 4 runs (144 atoms): 43 to 54 s each on one H100.", "HSE06 relaxations and searches for lower states under strain of the perfect supercell, in the DFT code, 2 runs (144 atoms): 76 to 92 s each on one H200.", "HSE06 relaxations and searches for lower states under strain of the perfect supercell, in the DFT code (144 atoms): 138 s on one H100.", "HSE06 relaxations and searches for lower states under strain, in the DFT code, 3 runs (144 atoms): 263 to 365 s each on one H100.", "DD-r²SCAN relaxation and search for lower states of the perfect supercell, in the DFT code (144 atoms): 56 s on one H200.", "DD-r²SCAN relaxation and search for lower states, in the DFT code, 3 runs (144 atoms): 54 to 75 s each on one H100.", "r²SCAN relaxation and search for lower states of the perfect supercell, in the DFT code (144 atoms): 178 s on 16 vCPUs (AMD EPYC).", "r²SCAN relaxation and search for lower states, in the DFT code, 3 runs (144 atoms): 259 to 393 s each on 16 vCPUs (AMD EPYC 9755, Intel Xeon 6975P-C, Intel Xeon Platinum 8488C)."]}